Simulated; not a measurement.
{"reaction": "MoCp2 + SiF(OH)(OSiH3)2 → MoH(OSiF(OSiH3)2)Cp2", "site": "SiF(OH)(OSiH3)2 stands for a silanol beside a fluoride. The surface is silica.", "fragment": "MoCp2 is a fragment of the precursor MoH2Cp2, and the cost of making it is left out.", "what": "Oxidative addition. It breaks H–O, and makes Mo–H and Mo–O.", "abbreviations": {"Cp": "cyclopentadienyl, C5H5"}, "about": "In area-selective deposition, unwanted growth often starts at a few sites or flaws of the surface that should stay bare. This is one first reaction at such a site, of a precursor, a fragment of one, an inhibitor, a co-reactant or a by-product. The second reactant is a small molecule that stands for one site of a surface, and its other groups only cap the bonds that would go on into the solid. It's free in the gas, so it lacks the solid's stiffness, crowding and neighbouring sites, and a cap that bends round and binds can set a value or a trend. Each molecule is taken as a monomer, though some dimerise, as many of Al's do. The entropies and rates are those of two free molecules, so they don't give a chance of sticking to a surface. The reaction was listed by rule, so the same pair may react faster in another way, and its molecules may never have been made. A complex may be held by a cap, and needn't be the lowest. Formulas show which atoms were joined at the start, and no multiple bonds.", "method": {"program": "PySCF 2.15.1, in Gaussian basis sets with density fitting. Elements beyond Kr have scalar-relativistic core potentials, and lighter ones no relativity.", "search": "The learned potential OrbMol-v2 searched each molecule's shapes, conformers and spins. It sought the path from random guesses with the bonds half made, and by drawing the free molecules together, and followed each saddle down on both sides. Isomers of one complex are taken to interconvert freely.", "structures": "The lowest few forms of each molecule and the lowest path's saddles were relaxed in ωB97X-D3(BJ), in def2-TZVP with def2-SVP on C and H. So were that path's intermediates, and the reactants' complex and the deepest one where the potential binds them by over 34 kJ/mol, in one whole spin. That functional also gave the harmonic vibrations (by finite differences), the dipoles, the Mayer bond orders and the Hirshfeld charges, whose free atoms are spherical, spin-restricted Hartree–Fock ones.", "energies": "Single points on those structures in def2-TZVPD, with no counterpoise correction. ωB97M-V is the main method, and each molecule has the spin that is lowest in it. Open shells are unrestricted, and so is a singlet saddle, pair's complex or molecule with a partly filled d shell, where ωB97X-D3(BJ) finds that lower. Those states were tested for stability only in that functional, from which the others start. The d⁰ molecules of Cr, Ru and Os were tested too, unless a doubt says otherwise, but are taken as open shells only where all four functionals prefer that by 8 kJ/mol or more, since exact exchange favours it. Other singlet molecules are restricted and untested. r²SCAN has no exact exchange, and usually puts barriers too low. Spin–orbit coupling is left out, but for the levels of free O, OH and halogen atoms, which are from separate first-order PBE0 runs in our DFT code.", "thermal_terms": "Ideal gases at 1 bar, of rigid rotors with unscaled harmonic vibrations, each in one conformer. The entropy of modes under about 100 cm⁻¹ is damped by Grimme's formula. All the methods share these terms.", "rates": "Transition-state theory from the free reactants over each saddle, with Eckart's tunnelling. That is in series with their meeting, as hard spheres 5 Å across, and with the products' parting, by detailed balance with such a meeting (or for a single product, with its falling apart at kT/h). They're forward rates, in the limit of high pressure, with any complex in a steady state. An error of 10 kJ/mol changes one eightfold at 300 °C. The shared entropies' error can be tenfold too, and isn't in the spread."}, "known_errors": ["Against measurements on small molecules, ωB97M-V missed three of our five marks. Its reaction enthalpies are off by 7 kJ/mol on average (8%) in 27 cases with no transition metal, which passed, and by 20 (24%) in 14 with one, which missed. Its 16 rates of abstraction are off threefold on average, which passed. Its 12 other rates are off twentyfold, and their changes between like cases by 106%, which missed. The worst are its only two of transition metals: Ti(NMe2)4 with NH3 is ten million times too slow, for no known reason, and Fe(CO)4 with H2, which changes spin, 20,000 times too fast. Its 20 activation energies are off by 7 kJ/mol (42%), which missed. In that order CCSD(T), which lacks that Ti case, is off by 6%, 16%, elevenfold, eightfold and 21%. Four more cases have no calculated rate. Nearly all the rates are of silanes and germanes, and none is of Mo, W, Ru, Rh or Ir, nor of an exchange between centres, a silylation, an addition to an oxo or a transfer of O.", "In 47 random cases with a rate, most of them small, a separate search from other random starts gave one over ten times higher in 1 (2%), by 300,000 times, and over ten times lower in 2.", "DFT refines only the potential's lowest saddle for a stage, unless that fails. ", "No site's model was checked against a measurement on a surface. So a small difference between two sites may be chance."], "molecules": {"MoCp2": {"spin": "triplet", "other_spins_over_it_kJ_mol": {"singlet, as one determinant that mixes spins (⟨S²⟩ is 0.99 in ωB97M-V), so the pure spin's gap can be twice this": {"ωB97M-V": 22.6, "PW6B95-D3(BJ)": 20.4, "PBE0-D3(BJ)": 22.7, "r²SCAN-D4": 25.3}}, "charges_e": ["Mo +0.36"], "dipole_D": 0.05, "symmetry_number": 10}, "SiF(OH)(OSiH3)2": {"spin": "singlet", "reacting_bonds": ["H–O 0.96 Å, order 0.93"], "dipole_D": 1.27, "symmetry_number": 1}, "MoH(OSiF(OSiH3)2)Cp2": {"spin": "singlet", "reacting_bonds": ["Mo–H 1.66 Å, order 0.82", "Mo–O 2.08 Å, order 0.58"], "charges_e": ["Mo +0.51"], "dipole_D": 6.06, "symmetry_number": 1}}, "the_parted_bond_in_the_product": "H–O 2.46 Å, order 0.00", "reaction_enthalpy_at_298_K_kJ_mol": {"ωB97M-V": -125.1, "PW6B95-D3(BJ)": -137.9, "PBE0-D3(BJ)": -125.3, "r²SCAN-D4": -145.4, "range": "20.3 kJ/mol, 15% of their mean size", "signs": "agree"}, "of_which_zero_point_kJ_mol": 11.0, "reaction_entropy_at_298_K_J_mol_K": -234.2, "ωB97M-V_reaction_free_energy_at_1_bar_kJ_mol": {"100 °C": -38.0, "200 °C": -15.0, "300 °C": 7.8, "400 °C": 30.4}, "paths": [{"whole_spin": "singlet", "tries": 224, "path": "The lowest found. A lower one may exist.", "stages": [{"saddle_between": "the reactants' complex and the product, by descents on the potential, whose saddle is like this one", "imaginary_mode_cm-1": "1227i", "enthalpy_over_the_free_reactants_at_298_K_kJ_mol": {"ωB97M-V": 22.5, "PW6B95-D3(BJ)": 4.2, "PBE0-D3(BJ)": 15.6, "r²SCAN-D4": 3.2, "range": "19.3 kJ/mol, 170% of their mean size", "signs": "agree"}, "of_which_zero_point_kJ_mol": 0.9, "entropy_at_298_K_J_mol_K": -228.7, "parting": ["H–O 1.20 Å, order 0.43"], "forming": ["Mo–H 1.81 Å, order 0.43", "Mo–O 2.24 Å, order 0.25"], "charge_on_the_first_reactants_atoms_e": 0.19, "structure_Å": "Mo 0.00 0.00 0.00; C 0.21 1.46 -1.68; H 0.21 1.16 -2.72; C -0.95 1.80 -0.90; H -1.98 1.82 -1.26; C -0.50 2.19 0.40; H -1.11 2.56 1.21; C 0.93 2.08 0.39; H 1.59 2.29 1.24; C 1.39 1.64 -0.87; H 2.42 1.51 -1.17; C -1.47 -1.30 -1.06; H -2.39 -0.92 -1.51; C -1.35 -1.83 0.26; H -2.14 -1.93 1.00; C 0.01 -2.27 0.40; H 0.44 -2.65 1.33; C 0.73 -2.04 -0.79; H 1.76 -2.32 -0.99; C -0.20 -1.43 -1.70; H 0.03 -1.15 -2.73; O 0.31 -0.21 2.20; H -0.71 0.11 1.66; Si 1.16 0.54 3.33; F 1.08 -0.32 4.67; O 0.59 2.02 3.66; Si 1.19 3.45 4.18; H 2.03 4.06 3.12; H 0.05 4.35 4.48; H 2.02 3.26 5.40; O 2.72 0.66 2.92; Si 3.72 -0.17 1.89; H 3.94 0.63 0.67; H 3.14 -1.49 1.55; H 5.02 -0.36 2.58"}]}, {"whole_spin": "triplet", "tries": 224, "path": "The lowest found. A lower one may exist.", "stages": [{"saddle_between": "the reactants' complex and the product, by descents in DFT", "imaginary_mode_cm-1": "688i", "enthalpy_over_the_free_reactants_at_298_K_kJ_mol": {"ωB97M-V": 68.3, "PW6B95-D3(BJ)": 58.5, "PBE0-D3(BJ)": 60.8, "r²SCAN-D4": 42.6, "range": "25.7 kJ/mol, 45% of their mean size", "signs": "agree"}, "of_which_zero_point_kJ_mol": -0.6, "entropy_at_298_K_J_mol_K": -211.5, "parting": ["H–O 1.62 Å, order 0.11"], "forming": ["Mo–H 1.69 Å, order 0.69", "Mo–O 2.87 Å, order 0.16"], "charge_on_the_first_reactants_atoms_e": 0.58, "spin_on_them": 1.88, "structure_Å": "Mo 0.00 0.00 0.00; C -0.07 1.83 -1.39; H -0.16 1.71 -2.47; C -1.14 1.95 -0.46; H -2.20 1.93 -0.71; C -0.58 2.07 0.84; H -1.14 2.18 1.77; C 0.84 2.04 0.72; H 1.56 2.12 1.53; C 1.16 1.88 -0.66; H 2.17 1.86 -1.07; C 0.16 -2.12 0.91; H 0.91 -2.32 1.68; C 0.40 -2.21 -0.49; H 1.32 -2.55 -0.96; C -0.80 -1.81 -1.16; H -0.95 -1.77 -2.24; C -1.77 -1.47 -0.17; H -2.78 -1.12 -0.35; C -1.17 -1.66 1.11; H -1.64 -1.48 2.08; O 2.71 -0.72 0.63; H 1.59 -0.33 -0.47; Si 3.71 0.20 1.42; F 4.01 1.61 0.71; O 5.17 -0.49 1.66; Si 5.61 -2.02 1.24; H 5.56 -2.21 -0.23; H 7.01 -2.22 1.70; H 4.74 -3.03 1.89; O 3.12 0.66 2.90; Si 1.97 -0.12 3.76; H 2.18 -1.60 3.77; H 0.61 0.13 3.20; H 1.99 0.39 5.15"}], "lowest_complexes_found": [{"what": "the reactants' complex", "enthalpy_over_the_free_reactants_at_298_K_kJ_mol": {"ωB97M-V": -38.7, "PW6B95-D3(BJ)": -42.0, "PBE0-D3(BJ)": -41.9, "r²SCAN-D4": -40.3, "range": "3.3 kJ/mol, 8% of their mean size", "signs": "agree"}, "entropy_at_298_K_J_mol_K": -189.0, "parting": ["H–O 0.98 Å, order 0.87"], "forming": ["Mo–H 2.66 Å, order 0.06", "Mo–O 3.60 Å, order 0.00"], "charge_on_the_first_reactants_atoms_e": 0.11, "spin_on_them": 1.96}]}], "rates": {"whole_spin": "singlet", "°C": [100, 200, 300, 400], "log10_rate_constant_cm3_per_molecule_and_s": {"ωB97M-V": [-21.1, -20.4, -19.8, -19.4], "PW6B95-D3(BJ)": [-18.6, -18.4, -18.2, -18.0], "PBE0-D3(BJ)": [-20.1, -19.6, -19.2, -18.9], "r²SCAN-D4": [-18.5, -18.3, -18.1, -18.0], "range": [2.6, 2.1, 1.7, 1.4]}, "ωB97M-V_log10_chance_per_collision": [-11.4, -10.8, -10.3, -9.9], "ωB97M-V_limited_at_300_°C_by": "a saddle", "ωB97M-V_tunnelling_factor_at_the_highest_saddle": [2.7, 1.8, 1.5, 1.3]}, "doubts": ["Some of these results are doubtful; see the notes after them."], "notes_on_the_results": {"doubts": ["The rate is the singlet path's, which the reactants in their lowest spins can reach only by a change of spin. That crossing wasn't calculated, and can make it far slower.", "The triplet path, which the reactants enter with no crossing, gives a log10 rate constant of -23.3 at 300 °C in ωB97M-V, which is what would remain if they never crossed on the way in."]}, "run_times": ["search over shapes, conformers and spins, with the learned potential OrbMol-v2, 2 runs (14 to 21 atoms): 97 to 271 s each on 4 vCPUs (AMD EPYC).", "ωB97X-D3(BJ) relaxations and vibrations, and single points in four functionals, in PySCF, 2 runs (14 to 21 atoms): 922 to 5,452 s each on 8 vCPUs (AMD EPYC).", "search over shapes, conformers and spins, with the learned potential OrbMol-v2 (35 atoms): 501 s on 16 vCPUs (AMD EPYC).", "ωB97X-D3(BJ) relaxations and vibrations, and single points in four functionals, in PySCF (35 atoms): 16,775 s on 32 vCPUs (AMD EPYC).", "search for a reaction's path, with the learned potential OrbMol-v2, 4 runs (35 atoms): 1,714 to 4,171 s each on 16 vCPUs (AMD EPYC, Intel Xeon).", "ωB97X-D3(BJ) saddle search and vibrations, and single points in four functionals, in PySCF, 2 runs (35 atoms): 8,378 to 25,846 s each on 32 vCPUs (AMD EPYC, Intel Xeon).", "ωB97X-D3(BJ) relaxation of a complex, its vibrations, and single points in four functionals, in PySCF (35 atoms): 19,800 s on 32 vCPUs (AMD EPYC)."]}